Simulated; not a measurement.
{"reaction": "Ni(Me-amd)2 + N2H4 → Ni(Me-amd)(NH2NH) + HMe-amd", "what": "Protolysis in the gas: the NH2NH of N2H4 takes the place of Me-amd on Ni, and that leaves with its H.", "abbreviations": {"HMe-amd": "N,N'-dimethylacetamidine, C4H10N2", "Me-amd": "N,N'-dimethylacetamidinate, C4H9N2"}, "about": "One reaction of two uncharged molecules in the gas. The first is a precursor for atomic layer or chemical vapour deposition, a fragment of one or the product of its earlier exchanges, and the other a co-reactant, etchant, by-product or radical that it may meet. Such reactions run where doses overlap, and are only analogues of those on a surface. The reaction was listed by rule, so the same pair may react faster in another way, and its molecules may never have been made. Each is taken as a monomer, though some, such as BH3 and many of Al's, dimerise. Formulas show which atoms are joined, and no multiple bonds.", "method": {"program": "PySCF 2.15.1, in Gaussian basis sets with density fitting. Elements beyond Kr have scalar-relativistic core potentials, and lighter ones no relativity.", "search": "The learned potential OrbMol-v2 searched each molecule's shapes, conformers and spins. It sought the path from random guesses with the bonds half made, and by drawing the free molecules together, and followed each saddle down on both sides. Isomers of one complex are taken to interconvert freely.", "structures": "The lowest few forms of each molecule and the lowest path's saddles were relaxed in ωB97X-D3(BJ), in def2-TZVP with def2-SVP on C and H. So were that path's intermediates, and the reactants' complex and the deepest one where the potential binds them by over 34 kJ/mol, in one whole spin. That functional also gave the harmonic vibrations (by finite differences), the dipoles, the Mayer bond orders and the Hirshfeld charges, whose free atoms are spherical, spin-restricted Hartree–Fock ones.", "energies": "Single points on those structures in def2-TZVPD, with no counterpoise correction. ωB97M-V is the main method, and each molecule has the spin that is lowest in it. Open shells are unrestricted, and so is a singlet saddle, pair's complex or molecule with a partly filled d shell, where ωB97X-D3(BJ) finds that lower. Those states were tested for stability only in that functional, from which the others start. The d⁰ molecules of Cr, Ru and Os were tested too, unless a doubt says otherwise, but are taken as open shells only where all four functionals prefer that by 8 kJ/mol or more, since exact exchange favours it. Other singlet molecules are restricted and untested. r²SCAN has no exact exchange, and usually puts barriers too low. Spin–orbit coupling is left out, but for the levels of free O, OH and halogen atoms, which are from separate first-order PBE0 runs in our DFT code.", "thermal_terms": "Ideal gases at 1 bar, of rigid rotors with unscaled harmonic vibrations, each in one conformer. The entropy of modes under about 100 cm⁻¹ is damped by Grimme's formula. All the methods share these terms.", "rates": "Transition-state theory from the free reactants over each saddle, with Eckart's tunnelling. That is in series with their meeting, as hard spheres 5 Å across, and with the products' parting, by detailed balance with such a meeting (or for a single product, with its falling apart at kT/h). They're forward rates, in the limit of high pressure, with any complex in a steady state. An error of 10 kJ/mol changes one eightfold at 300 °C. The shared entropies' error can be tenfold too, and isn't in the spread."}, "known_errors": ["Against measurements on small molecules, ωB97M-V missed three of our five marks. Its reaction enthalpies are off by 7 kJ/mol on average (8%) in 27 cases with no transition metal, which passed, and by 20 (24%) in 14 with one, which missed. Its 16 rates of abstraction are off threefold on average, which passed. Its 12 other rates are off twentyfold, and their changes between like cases by 106%, which missed. The worst are its only two of transition metals: Ti(NMe2)4 with NH3 is ten million times too slow, for no known reason, and Fe(CO)4 with H2, which changes spin, 20,000 times too fast. Its 20 activation energies are off by 7 kJ/mol (42%), which missed. In that order CCSD(T), which lacks that Ti case, is off by 6%, 16%, elevenfold, eightfold and 21%. Four more cases have no calculated rate. Nearly all the rates are of silanes and germanes, and none is of Mo, W, Ru, Rh or Ir, nor of an exchange between centres, a silylation, an addition to an oxo or a transfer of O.", "In 47 random cases with a rate, most of them small, a separate search from other random starts gave one over ten times higher in 1 (2%), by 300,000 times, and over ten times lower in 2.", "DFT refines only the potential's lowest saddle for a stage, unless that fails. "], "molecules": {"Ni(Me-amd)2": {"spin": "singlet", "other_spins_over_it_kJ_mol": {"triplet": {"ωB97M-V": 24.0, "PW6B95-D3(BJ)": 24.0, "PBE0-D3(BJ)": 18.0, "r²SCAN-D4": 35.5}}, "reacting_bonds": ["Ni–N 1.92 Å, order 0.61; summed over that group's 2 donor atoms, 1.21"], "charges_e": ["Ni +0.18"], "dipole_D": 0.03, "symmetry_number": 2}, "N2H4": {"spin": "singlet", "reacting_bonds": ["H–N 1.02 Å, order 0.99"], "dipole_D": 2.04, "symmetry_number": 2}, "Ni(Me-amd)(NH2NH)": {"spin": "singlet", "reacting_bonds": ["Ni–N 1.84 Å, order 0.85; summed over that group's 2 donor atoms, 1.43"], "charges_e": ["Ni +0.14"], "dipole_D": 1.94, "symmetry_number": 1}, "HMe-amd": {"spin": "singlet", "reacting_bonds": ["H–N 1.00 Å, order 0.97"], "dipole_D": 2.53, "symmetry_number": 1}}, "reaction_enthalpy_at_298_K_kJ_mol": {"ωB97M-V": 37.9, "PW6B95-D3(BJ)": 36.7, "PBE0-D3(BJ)": 37.1, "r²SCAN-D4": 26.9, "range": "11.0 kJ/mol, 32% of their mean size", "signs": "agree"}, "of_which_zero_point_kJ_mol": 3.6, "reaction_entropy_at_298_K_J_mol_K": 23.8, "ωB97M-V_reaction_free_energy_at_1_bar_kJ_mol": {"100 °C": 27.9, "200 °C": 23.8, "300 °C": 19.5, "400 °C": 15.0}, "paths": [{"whole_spin": "singlet", "tries": 88, "path": "The lowest found. A lower one may exist.", "stages": [{"saddle_between": "the reactants' complex and the products' complex, by descents on the potential, whose saddle is like this one", "imaginary_mode_cm-1": "972i", "enthalpy_over_the_free_reactants_at_298_K_kJ_mol": {"ωB97M-V": -31.0, "PW6B95-D3(BJ)": -23.2, "PBE0-D3(BJ)": -40.2, "r²SCAN-D4": -53.1, "range": "29.9 kJ/mol, 81% of their mean size", "signs": "agree"}, "of_which_zero_point_kJ_mol": -0.8, "entropy_at_298_K_J_mol_K": -181.1, "parting": ["Ni–N 1.93 Å, order 0.58", "H–N 1.33 Å, order 0.49"], "forming": ["Ni–N 1.89 Å, order 0.71; summed over that group's 2 donor atoms, 0.75", "H–N 1.23 Å, order 0.54"], "charge_on_the_first_reactants_atoms_e": 0.0, "structure_Å": "Ni 0.00 0.00 0.00; C 0.01 3.18 -0.25; H -0.26 3.45 0.79; H 1.10 3.27 -0.34; H -0.44 3.93 -0.92; N -0.38 1.83 -0.60; C -1.66 1.49 -0.66; C -2.81 2.47 -0.62; H -2.91 2.88 0.40; H -3.76 2.00 -0.90; H -2.61 3.32 -1.29; N -1.78 0.17 -0.66; C -3.03 -0.53 -0.52; H -3.48 -0.42 0.49; H -3.78 -0.21 -1.26; H -2.85 -1.61 -0.68; C 2.68 1.01 -0.32; H 3.58 0.47 -0.69; H 2.10 1.31 -1.20; H 3.03 1.93 0.18; N 1.84 0.18 0.53; C 2.38 -0.37 1.61; C 3.79 0.00 2.02; H 4.05 -0.41 3.00; H 3.91 1.09 2.05; H 4.51 -0.39 1.28; N 1.68 -1.25 2.30; C 2.15 -1.91 3.49; H 3.08 -2.49 3.33; H 1.38 -2.62 3.82; H 2.33 -1.21 4.33; N 0.58 -2.77 -0.22; H 1.54 -2.81 0.10; H 0.62 -2.43 -1.18; N -0.09 -1.79 0.59; H -1.03 -2.13 0.73; H 0.69 -1.60 1.65"}], "lowest_complexes_found": [{"what": "the reactants' complex", "enthalpy_over_the_free_reactants_at_298_K_kJ_mol": {"ωB97M-V": -37.7, "PW6B95-D3(BJ)": -29.5, "PBE0-D3(BJ)": -39.0, "r²SCAN-D4": -43.7, "range": "14.2 kJ/mol, 38% of their mean size", "signs": "agree"}, "entropy_at_298_K_J_mol_K": -175.9, "parting": ["Ni–N 1.90 Å, order 0.61; summed over that group's 2 donor atoms, 0.64", "H–N 1.05 Å, order 0.87"], "forming": ["Ni–N 1.93 Å, order 0.61; summed over that group's 2 donor atoms, 0.64", "H–N 1.79 Å, order 0.12"], "charge_on_the_first_reactants_atoms_e": -0.16}]}], "rates": {"°C": [100, 200, 300, 400], "log10_rate_constant_cm3_per_molecule_and_s": {"ωB97M-V": [-13.4, -12.4, -12.6, -12.8], "PW6B95-D3(BJ)": [-13.4, -13.1, -13.3, -13.4], "PBE0-D3(BJ)": [-13.3, -12.1, -11.8, -12.1], "r²SCAN-D4": [-11.9, -10.9, -10.7, -11.1], "range": [1.5, 2.2, 2.6, 2.3]}, "ωB97M-V_log10_chance_per_collision": [-4.1, -3.1, -3.3, -3.6], "ωB97M-V_limited_at_300_°C_by": "a saddle", "ωB97M-V_tunnelling_factor_at_the_highest_saddle": [1.0, 1.0, 1.0, 1.0]}, "doubts": ["Some of these results are doubtful; see the notes after them."], "notes_on_the_results": {"doubts": ["Its highest saddle lies below the free reactants in electronic energy, where transition-state theory overstates the rate. No barrier was sought on the way into the complex before it."]}, "run_times": ["search over shapes, conformers and spins, with the learned potential OrbMol-v2 (31 atoms): 342 s on 16 vCPUs (AMD EPYC).", "ωB97X-D3(BJ) relaxations and vibrations, and single points in four functionals, in PySCF, 2 runs (21 to 31 atoms): 6,672 to 16,177 s each on 16 vCPUs (AMD EPYC).", "search over shapes, conformers and spins, with the learned potential OrbMol-v2, 3 runs (6 to 21 atoms): 16 to 94 s each on 4 vCPUs (AMD EPYC, Intel Xeon).", "ωB97X-D3(BJ) relaxations and vibrations, and single points in four functionals, in PySCF (6 atoms): 35 s on 4 vCPUs (AMD EPYC).", "ωB97X-D3(BJ) relaxations and vibrations, and single points in four functionals, in PySCF (16 atoms): 518 s on 8 vCPUs (Intel Xeon).", "search for a reaction's path, with the learned potential OrbMol-v2 (37 atoms): 2,904 s on 16 vCPUs (AMD EPYC).", "ωB97X-D3(BJ) saddle search and vibrations, and single points in four functionals, in PySCF (37 atoms): 7,916 s on 32 vCPUs (AMD EPYC).", "ωB97X-D3(BJ) relaxation of a complex, its vibrations, and single points in four functionals, in PySCF (37 atoms): 7,396 s on 32 vCPUs (AMD EPYC)."]}